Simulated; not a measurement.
{"series": "Bi clusters on Co(0001)", "what_changes": "the number of atoms", "about": "These values are gathered from the members' own records, and the series may have further members that aren't given here. A pair of members is compared in the methods that have both. The methods disagree on it if two put it in opposite orders, each by more than any stated margin, and it's otherwise too close to tell if one is within that margin. Signs are counted likewise. A percentage is null where the mean size is within the margin. Agreement between methods doesn't show that they're right.", "quantities": [{"quantity": "binding of the last atom, against a lone adatom, in eV", "methods_and_checks": ["Slab DFT in our DFT code, on the lowest flat and heaped clusters that a search with learned potentials and DFT found. Each semilocal method relaxed those, and any hybrid's or VASP's values are single points. A positive binding is a gain. One that breaks or much stretches a bond of the slab counts as reacted, and is used only where no other was found, or where most clusters react. A cluster is heaped if an atom sits on top of others, or stands over 1.2 Å above one and clearly further from the slab, so an upright one counts. Any other is called flat, and can be tilted, puckered or even three-dimensional. Either may be a saddle. This method missed our own marks against measurements. In r²SCAN+rVV10, dimers' binding on metals had a median error of 47% (0.09 eV; always guessing the measured median gives 34%), too strong in 6 of 14, with the right sign in 10 of 11 changes over 0.1 eV. Lone atoms' binding, nearly all on metals, had a median error of 26% (0.53 eV; always guessing the measured median gives 15%), too strong in 21 of 26, with the right sign in 48 of 62 changes over 0.1 eV. Whether the flat cluster of six is the lower gave the observed wetting in 50 of 59 pairs, and wrongly said 'wets' in 9 and 'does not wet' in 0, while guessing that metals alone are wetted gets 50. No nitride, silica or passivated face was among these. The search can miss a form's lowest cluster, and the slab, its mesh or a sheet's cell can be too small. A search of twice the effort from another seed, on 25 random pairs whose surface mostly stays intact, ended over 0.1 eV lower for 8 of 129 structures and as much higher for 1 (by at most 1.2 eV, or 11% of that one's binding against free atoms). It found 6 forms that the first hadn't, and missed 3. With a denser mesh (and a metal one layer thicker) or a wider sheet, the binding per atom of 12 clusters of four against free atoms moved by at most 0.09 eV (2%). Heaped less flat moved by at most 0.11 eV (10% of its mean size), but for one case whose new search missed the lowest heap, by 2.0 eV."], "members": [{"member": "2 atoms", "note": "In r²SCAN+rVV10 its lone adatom is another, from a wider search.", "RPBE": 0.21, "r²SCAN+rVV10": 0.08}, {"member": "3 atoms", "note": "In r²SCAN+rVV10 its lone adatom is another, from a wider search. Its own record lists doubts.", "RPBE": 0.15, "r²SCAN+rVV10": 0.11}, {"member": "4 atoms", "note": "In r²SCAN+rVV10 its lone adatom is another, from a wider search. Its own record lists doubts.", "RPBE": 0.11, "r²SCAN+rVV10": 0.14}], "agreement": {"margin": 0.05, "r²SCAN+rVV10 against RPBE": {"on_each_member's_sign": {"agree": 3, "disagree": 0}, "on_each_pair's_order": {"agree": 0, "disagree": 1, "too_close_to_tell": 2}, "mean_difference": -0.0467, "mean_absolute_difference_as_percent_of_the_mean_size": 42.6, "mean_absolute_difference_in_changes_between_members_as_percent_of_their_mean_size": 160.0}}}]}